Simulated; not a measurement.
{"material": "P6₃/mmc Mg(10-11) on F-43m SiC(110)", "family": "metals on semiconductors and insulators", "design": {"substrate": "SiC", "film": "Mg", "fit": 1}, "method": "One abrupt interface between two stoichiometric slabs in vacuum, at 0 K, with the film strained to the substrate. Indices are on the axes of each space group's standard setting. Each crystal was relaxed beforehand in r²SCAN+rVV10 in VASP. The learned potential PET-MAD ranked its faces and endings, and with D3 chose the arrangement, and but for magnetic metals and some other magnets set the film's thinning and inner displacements and each slab's far face, which DFT holds as they are. r²SCAN+rVV10 in our DFT code (PAW, 480 eV, dipole correction) relaxed up to 6 Å on each side of the interface, and the same atoms of each slab alone, for up to three pairs of endings. The values are those of the pair with the highest work of separation less the cost of its two cuts, which is the potential's less what the bare slabs gain in DFT. Band edges are those of the unstrained bulk crystals in HSE06, plus any spin–orbit shift from r²SCAN in VASP, lined up by the atoms' potentials in each slab's middle, and followed to the interface along any field there.", "check_against_measurements": {"summary": "The barriers were compared with published measurements on 249 pairs, whatever face was measured and with a pair's two barriers related by its measured gap, and were 0.45 eV off for electrons and 0.53 for holes (root mean square), with the largest misses on wide gaps. Their differences between two substrates under one metal beat predicting none, though for electrons only narrowly without the gaps of over 5 eV, but those between two metals on one substrate didn't: they were 0.44 eV off against 0.38, though 70% of those measured at 0.2 eV or more had the right sign. The works were compared with those of 62 pairs, mostly from liquid drops on ceramics or glass and then raised by 28% (the median by which the solid metals' calculated surface energies exceed their liquids' measured surface tensions), and were 0.76 J/m² too high on average, most of all on nitrides, SiC and diamond, and their differences were worse than predicting none (1.04 against 0.54 J/m²). The dipole is unchecked. Where two metals' barriers were calculated to differ by 0.65 eV or more, the measured difference was typically a third of that, so a ranking of metals is the calculation's, and may not hold in real contacts. The 25 electron barriers that were calculated at 0.6 eV or less, with 1.5 eV or more for holes, were 0.5 eV too low on average. About a fifth of the library was added after this comparison: most of its magnets, ordered alloys and semimetals, every crystal of over 24 atoms, and those with Pr, Nd or a noble gas. Eleven electron barriers with those metals, seven of them Cr's, were then 0.77 eV off, or 0.43 without Cr on BN, which was 2.2 eV too low. Three more were stopped unfinished.", "properties": {"electron barrier": {"bar": "missed, with an error in a change of substrate of 0.63 eV, against a bar of 0.40 and 1.31 for predicting no change", "least_change_taken_as_resolved": "0.65 eV"}, "hole barrier": {"bar": "missed, with an error in a change of substrate of 0.80 eV, against a bar of 0.40 and 1.71 for predicting no change", "least_change_taken_as_resolved": "0.8 eV"}}, "failed": {"a barrier's change between two metals on one substrate": "an error of 0.44 eV, against a bar of 0.40 and 0.38 for predicting no change", "work of separation": "an error in a change of 1.04 J/m², against a bar of 0.45 and 0.54 for predicting no change"}}, "known_limit": "Against measurements of liquid metals on crystals with a gap, this method's works of separation did worse than predicting no change. They are those of ideal, clean faces, and can be many times the measured ones, above all on diamond, SiC and nitrides. Our DFT code often warns that a k-mesh, which is shifted off Γ, lacks the crystal's symmetry. For 107 bulk crystals with that warning, the HSE06 gaps were within 0.1 eV of VASP's. Its effect on the slabs is untested.", "warnings": ["Nothing tests how far the two crystals would react in time, or whether this interface could be grown. Other faces, endings or oxygen contents can give very different values."], "caution": "Some of these results are doubtful; see the notes after them.", "substrate": {"formula": "SiC", "space_group": "F-43m", "lattice_lengths_A": [4.35, 4.35, 4.35], "face": "(110)", "cells_in_the_ending": 1, "outer_planes_before_relaxing": "SiC, SiC at 1.5 Å", "on_the_relaxed_bare_face": "each element's outermost atom lies at a depth of 0.0 Å for C and 0.2 Å for Si", "hse06_gap_eV": 2.22, "r2scan_rvv10_gap_without_spin_orbit_coupling_eV": 1.68, "spin_orbit_coupling_included": false, "bare_ionisation_energy_eV": 6.72, "bare_electron_affinity_eV": 4.5}, "film": {"formula": "Mg", "space_group": "P6_3/mmc", "lattice_lengths_A": [3.142, 3.142, 5.236], "face": "(10-11)", "cells_in_the_ending": 1, "outer_planes_before_relaxing": "Mg, Mg at 0.4 Å, Mg at 2.4 Å, Mg at 2.8 Å", "note": "The lattice lengths are the unstrained crystal's, and the bare levels the strained film's.", "bare_work_function_eV": 3.85}, "fit": "5 cells of Mg(10-11) on 7 of SiC(110), with [1-10-1] along [1-11], in 93.7 Å² and 218 atoms; the film is strained by +1.8% and −0.8% in the plane and −0.4% along its normal", "values": {"electron_barrier_eV": 0.81, "hole_barrier_eV": 1.41, "work_of_separation_J_per_m2": 2.3, "shortest_distance_across_A": 2.09, "interface_dipole_eV": -1.46}, "standard_errors": {}, "definitions": {"electron_barrier_eV": "The substrate's conduction edge less the Fermi level.", "hole_barrier_eV": "The Fermi level less the substrate's valence edge.", "work_of_separation_J_per_m2": "The energy to part the interface into two relaxed slabs, with the film still strained.", "shortest_distance_across_A": "The shortest distance between an atom of the substrate and one of the film.", "interface_dipole_eV": "How far joining raises the film's levels against the substrate's, from where a common vacuum level puts them."}, "search": ["the learned potential PET-MAD, with D3's dispersion, relaxed 32 placings, and has a work of separation of 2.38 J/m² for this one", "SiC ends, before relaxing and in one cell of its face, in SiC, SiC at 1.5 Å", "Mg ends, before relaxing and in one cell of its face, in Mg, Mg at 0.4 Å, Mg at 2.4 Å, Mg at 2.8 Å"], "other_endings": [], "bonding": "shortest distance across 2.09 Å (Mg–C, the film's atom first); contacts within 1.17 times their covalent radii and 0.7 Å of both atoms' shortest: Mg–C 10.7 per nm² at 2.09–2.49 Å, Mg–Si 13.9 per nm² at 2.54–2.93 Å", "structure": {"cell_A": [[-6.152, 4.35, 0.0], [-9.228, -8.701, 0.0], [0.0, 0.0, 43.2]], "symbols": "Si C Si C Si C Si C Si C Si C Si C Si C Si C Si C Si C Si C Si C Si C Si C Si C Si C Si C Si C Si C Si C Si C Si C Si C Si C Si C Si C Si C Si C Si C Si C Si C Si C Si C Si C Si C Si C Si C Si C Si C Si C Si C Si C Si C Si C Si C Si C Si C Si C Si C Si C Si C Si C Si C Si C Si C Si C Si C Si C Si C Si C Si C Si C Si C Si C Si C Si C Si C Si C Si C Si C Si C Si C Si C Si C Si C Si C Si C Si C Si C Si C Si C Si C Si C Mg Mg Mg Mg Mg Mg Mg Mg Mg Mg Mg Mg Mg Mg Mg Mg Mg Mg Mg Mg Mg Mg Mg Mg Mg Mg Mg Mg Mg Mg Mg Mg Mg Mg Mg Mg Mg Mg Mg Mg Mg Mg Mg Mg Mg Mg Mg Mg Mg Mg", "substrate_atoms": 168, "positions_from_the_learned_potential_A": [[-10.77, -2.4, 7.5], [-12.31, -3.22, 7.27], [-12.31, -4.35, 8.74], [-10.77, -1.06, 8.77], [-10.77, -2.18, 10.34], [-12.31, -3.27, 10.32], [-12.31, -4.35, 11.86], [-10.77, -1.08, 11.86], [-10.77, -2.18, 13.4], [-12.3, -3.26, 13.4], [-12.3, -4.35, 14.94], [-10.77, -1.09, 14.94], [-10.77, -2.18, 16.47], [-12.3, -3.26, 16.47], [-12.3, -4.35, 18.01], [-10.77, -1.09, 18.01], [-10.77, -2.18, 19.55], [-12.31, -3.27, 19.55], [-12.31, -4.35, 21.09], [-10.78, -1.1, 21.08], [-10.78, -2.19, 22.65], [-12.32, -3.27, 22.63], [-12.35, -4.42, 24.13], [-10.78, -1.08, 24.12], [-7.69, -2.4, 7.5], [-9.23, -3.22, 7.27], [-9.23, -4.35, 8.74], [-7.69, -1.06, 8.77], [-7.69, -2.18, 10.34], [-9.23, -3.27, 10.32], [-9.23, -4.35, 11.86], [-7.69, -1.08, 11.86], [-7.69, -2.18, 13.4], [-9.23, -3.26, 13.4], [-9.23, -4.35, 14.94], [-7.69, -1.09, 14.94], [-7.69, -2.18, 16.47], [-9.23, -3.26, 16.47], [-9.23, -4.35, 18.01], [-7.69, -1.09, 18.01], [-7.69, -2.18, 19.55], [-9.23, -3.26, 19.54], [-9.23, -4.35, 21.08], [-7.69, -1.09, 21.08], [-7.7, -2.17, 22.64], [-9.23, -3.25, 22.61], [-9.22, -4.39, 24.11], [-7.69, -1.09, 24.2], [-7.69, 1.95, 7.5], [-9.23, 1.13, 7.27], [-9.23, 0.0, 8.74], [-1.54, -1.06, 8.77], [-7.69, 2.17, 10.34], [-9.23, 1.08, 10.32], [-9.23, 0.0, 11.86], [-1.54, -1.08, 11.86], [-7.69, 2.18, 13.4], [-9.23, 1.09, 13.4], [-9.23, 0.0, 14.94], [-1.54, -1.09, 14.94], [-7.69, 2.18, 16.47], [-9.23, 1.09, 16.47], [-9.23, 0.0, 18.01], [-1.54, -1.09, 18.01], [-7.69, 2.18, 19.55], [-9.23, 1.09, 19.54], [-9.23, -0.01, 21.06], [-1.53, -1.09, 21.08], [-7.68, 2.15, 22.63], [-9.22, 1.09, 22.59], [-9.25, -0.06, 24.05], [-1.54, -1.13, 24.12], [-4.62, -2.4, 7.5], [-6.15, -3.22, 7.27], [-6.15, -4.35, 8.74], [-4.62, -1.06, 8.77], [-4.62, -2.18, 10.34], [-6.15, -3.27, 10.32], [-6.15, -4.35, 11.86], [-4.62, -1.08, 11.86], [-4.61, -2.18, 13.4], [-6.15, -3.26, 13.4], [-6.15, -4.35, 14.94], [-4.61, -1.09, 14.94], [-4.61, -2.18, 16.47], [-6.15, -3.26, 16.47], [-6.15, -4.35, 18.01], [-4.61, -1.09, 18.01], [-4.61, -2.18, 19.54], [-6.15, -3.26, 19.54], [-6.15, -4.35, 21.08], [-4.61, -1.08, 21.06], [-4.6, -2.17, 22.61], [-6.15, -3.23, 22.6], [-6.14, -4.37, 24.09], [-4.59, -1.09, 24.11], [-4.62, 1.95, 7.5], [-6.15, 1.13, 7.27], [-6.15, 0.0, 8.74], [-13.84, -5.41, 8.77], [-4.62, 2.17, 10.34], [-6.15, 1.08, 10.32], [-6.15, 0.0, 11.86], [-13.84, -5.43, 11.86], [-4.61, 2.18, 13.4], [-6.15, 1.09, 13.4], [-6.15, 0.0, 14.94], [-13.84, -5.44, 14.94], [-4.61, 2.18, 16.47], [-6.15, 1.09, 16.47], [-6.15, 0.0, 18.01], [-13.84, -5.44, 18.01], [-4.61, 2.18, 19.55], [-6.15, 1.09, 19.54], [-6.15, -0.01, 21.06], [-4.62, 3.26, 21.1], [-4.62, 2.17, 22.65], [-6.15, 1.08, 22.59], [-6.12, -0.09, 24.05], [-4.63, 3.2, 24.23], [-10.77, -6.75, 7.5], [-3.08, 1.13, 7.27], [-3.08, 0.0, 8.74], [-10.77, -5.41, 8.77], [-10.77, -6.53, 10.34], [-3.08, 1.08, 10.32], [-3.08, 0.0, 11.86], [-10.77, -5.43, 11.86], [-10.77, -6.53, 13.4], [-3.08, 1.09, 13.4], [-3.08, -0.0, 14.94], [-10.77, -5.44, 14.94], [-10.77, -6.53, 16.47], [-3.08, 1.09, 16.47], [-3.08, 0.0, 18.01], [-10.77, -5.44, 18.01], [-10.76, -6.52, 19.55], [-3.07, 1.09, 19.54], [-3.07, 0.0, 21.07], [-10.76, -5.43, 21.09], [-10.77, -6.5, 22.66], [-3.07, 1.11, 22.61], [-3.04, -0.08, 24.07], [-10.77, -5.41, 24.19], [-7.69, -6.75, 7.5], [-9.23, -7.57, 7.27], [-9.23, -8.7, 8.74], [-7.69, -5.41, 8.77], [-7.69, -6.53, 10.34], [-9.23, -7.62, 10.32], [-9.23, -8.7, 11.86], [-7.69, -5.43, 11.86], [-7.69, -6.53, 13.4], [-9.23, -7.61, 13.4], [-15.38, -4.35, 14.94], [-7.69, -5.44, 14.94], [-7.69, -6.53, 16.47], [-9.23, -7.61, 16.47], [-6.15, 4.35, 18.01], [-7.69, -5.44, 18.01], [-7.69, -6.53, 19.55], [-9.23, -7.61, 19.55], [-0.0, 0.0, 21.09], [-7.69, -5.44, 21.08], [-7.69, -6.52, 22.64], [-9.23, -7.6, 22.64], [-6.17, 4.25, 24.1], [-7.68, -5.38, 24.1], [-6.24, -3.1, 35.93], [-11.59, -1.82, 35.56], [-4.37, -3.93, 33.56], [-6.63, -1.75, 33.12], [-11.73, -1.26, 31.14], [-4.75, -2.56, 30.73], [-9.74, -2.13, 28.74], [-6.11, -4.21, 28.31], [-4.73, -2.27, 25.91], [-10.49, -0.88, 26.22], [-3.17, -2.23, 35.93], [-8.51, -0.95, 35.56], [-7.44, 1.29, 33.56], [-3.56, -0.88, 33.12], [-8.65, -0.39, 31.14], [-7.83, 2.66, 30.73], [-6.73, -1.22, 28.67], [-9.19, 1.02, 28.41], [-1.72, -1.15, 26.27], [-7.55, 0.22, 26.16], [-6.24, 3.0, 35.93], [-5.43, -0.08, 35.56], [-4.37, 2.16, 33.56], [-0.48, -0.01, 33.12], [-5.57, 0.48, 31.14], [-13.98, -5.17, 30.73], [-3.71, -0.32, 28.62], [-6.01, 1.84, 28.38], [-14.03, -4.65, 26.42], [-4.56, 1.34, 25.74], [-12.39, -4.84, 35.93], [-2.36, 0.79, 35.56], [-10.52, -5.67, 33.56], [-12.78, -3.49, 33.12], [-2.5, 1.35, 31.14], [-10.9, -4.3, 30.73], [-9.84, -8.16, 28.71], [-12.11, -6.03, 28.36], [-10.84, -3.9, 26.3], [-10.53, -6.89, 25.79], [-9.32, -3.97, 35.93], [-8.51, -7.04, 35.56], [-7.44, -4.8, 33.56], [-9.71, -2.62, 33.12], [-8.65, -6.48, 31.14], [-7.83, -3.43, 30.73], [-12.84, -2.93, 28.73], [-9.03, -5.2, 28.32], [-7.86, -2.76, 25.86], [-7.21, -6.31, 25.91]], "relaxed_positions_A": [[-10.77, -2.4, 7.5], [-12.31, -3.22, 7.27], [-12.31, -4.35, 8.74], [-10.77, -1.06, 8.77], [-10.77, -2.18, 10.34], [-12.31, -3.27, 10.32], [-12.31, -4.35, 11.86], [-10.77, -1.08, 11.86], [-10.77, -2.18, 13.4], [-12.3, -3.26, 13.4], [-12.3, -4.35, 14.94], [-10.77, -1.09, 14.94], [-10.77, -2.18, 16.47], [-12.3, -3.26, 16.47], [-12.3, -4.35, 18.01], [-10.77, -1.09, 18.01], [-10.77, -2.18, 19.55], [-12.31, -3.26, 19.55], [-12.3, -4.35, 21.1], [-10.77, -1.09, 21.09], [-10.77, -2.18, 22.65], [-12.32, -3.26, 22.64], [-12.35, -4.41, 24.14], [-10.78, -1.07, 24.14], [-7.69, -2.4, 7.5], [-9.23, -3.22, 7.27], [-9.23, -4.35, 8.74], [-7.69, -1.06, 8.77], [-7.69, -2.18, 10.34], [-9.23, -3.27, 10.32], [-9.23, -4.35, 11.86], [-7.69, -1.08, 11.86], [-7.69, -2.18, 13.4], [-9.23, -3.26, 13.4], [-9.23, -4.35, 14.94], [-7.69, -1.09, 14.94], [-7.69, -2.18, 16.47], [-9.23, -3.26, 16.47], [-9.23, -4.35, 18.01], [-7.69, -1.09, 18.01], [-7.69, -2.18, 19.55], [-9.23, -3.26, 19.55], [-9.22, -4.34, 21.09], [-7.69, -1.09, 21.09], [-7.69, -2.17, 22.65], [-9.23, -3.24, 22.62], [-9.2, -4.38, 24.14], [-7.68, -1.09, 24.22], [-7.69, 1.95, 7.5], [-9.23, 1.13, 7.27], [-9.23, 0.0, 8.74], [-1.54, -1.06, 8.77], [-7.69, 2.17, 10.34], [-9.23, 1.08, 10.32], [-9.23, 0.0, 11.86], [-1.54, -1.08, 11.86], [-7.69, 2.18, 13.4], [-9.23, 1.09, 13.4], [-9.23, 0.0, 14.94], [-1.54, -1.09, 14.94], [-7.69, 2.18, 16.47], [-9.23, 1.09, 16.47], [-9.23, 0.0, 18.01], [-1.54, -1.09, 18.01], [-7.69, 2.18, 19.55], [-9.23, 1.09, 19.55], [-9.23, -0.01, 21.07], [-1.53, -1.09, 21.09], [-7.68, 2.16, 22.64], [-9.22, 1.09, 22.6], [-9.23, -0.07, 24.04], [-1.53, -1.12, 24.14], [-4.62, -2.4, 7.5], [-6.15, -3.22, 7.27], [-6.15, -4.35, 8.74], [-4.62, -1.06, 8.77], [-4.62, -2.18, 10.34], [-6.15, -3.27, 10.32], [-6.15, -4.35, 11.86], [-4.62, -1.08, 11.86], [-4.61, -2.18, 13.4], [-6.15, -3.26, 13.4], [-6.15, -4.35, 14.94], [-4.61, -1.09, 14.94], [-4.61, -2.18, 16.47], [-6.15, -3.26, 16.47], [-6.15, -4.35, 18.01], [-4.61, -1.09, 18.01], [-4.61, -2.17, 19.54], [-6.15, -3.26, 19.55], [-6.15, -4.35, 21.08], [-4.6, -1.08, 21.07], [-4.6, -2.17, 22.61], [-6.14, -3.23, 22.6], [-6.13, -4.35, 24.11], [-4.58, -1.11, 24.12], [-4.62, 1.95, 7.5], [-6.15, 1.13, 7.27], [-6.15, 0.0, 8.74], [-13.84, -5.41, 8.77], [-4.62, 2.17, 10.34], [-6.15, 1.08, 10.32], [-6.15, 0.0, 11.86], [-13.84, -5.43, 11.86], [-4.61, 2.18, 13.4], [-6.15, 1.09, 13.4], [-6.15, 0.0, 14.94], [-13.84, -5.44, 14.94], [-4.61, 2.18, 16.47], [-6.15, 1.09, 16.47], [-6.15, 0.0, 18.01], [-13.84, -5.44, 18.01], [-4.61, 2.18, 19.56], [-6.15, 1.09, 19.54], [-6.14, -0.0, 21.07], [-4.62, 3.27, 21.11], [-4.61, 2.17, 22.66], [-6.14, 1.08, 22.6], [-6.1, -0.09, 24.06], [-4.63, 3.21, 24.25], [-10.77, -6.75, 7.5], [-3.08, 1.13, 7.27], [-3.08, 0.0, 8.74], [-10.77, -5.41, 8.77], [-10.77, -6.53, 10.34], [-3.08, 1.08, 10.32], [-3.08, 0.0, 11.86], [-10.77, -5.43, 11.86], [-10.77, -6.53, 13.4], [-3.08, 1.09, 13.4], [-3.08, 0.0, 14.94], [-10.77, -5.44, 14.94], [-10.77, -6.53, 16.47], [-3.08, 1.09, 16.47], [-3.08, 0.0, 18.01], [-10.77, -5.44, 18.01], [-10.76, -6.52, 19.56], [-3.07, 1.1, 19.55], [-3.07, 0.01, 21.08], [-10.76, -5.43, 21.11], [-10.76, -6.5, 22.67], [-3.07, 1.11, 22.62], [-3.04, -0.07, 24.09], [-10.77, -5.4, 24.23], [-7.69, -6.75, 7.5], [-9.23, -7.57, 7.27], [-9.23, -8.7, 8.74], [-7.69, -5.41, 8.77], [-7.69, -6.53, 10.34], [-9.23, -7.62, 10.32], [-9.23, -8.7, 11.86], [-7.69, -5.43, 11.86], [-7.69, -6.53, 13.4], [-9.23, -7.61, 13.4], [-15.38, -4.35, 14.94], [-7.69, -5.44, 14.94], [-7.69, -6.53, 16.47], [-9.23, -7.61, 16.47], [-6.15, 4.35, 18.01], [-7.69, -5.44, 18.01], [-7.69, -6.52, 19.55], [-9.23, -7.61, 19.55], [-0.0, 0.01, 21.1], [-7.69, -5.44, 21.08], [-7.68, -6.51, 22.64], [-9.22, -7.59, 22.64], [-6.17, 4.26, 24.11], [-7.67, -5.39, 24.12], [-6.32, -3.15, 36.02], [-11.66, -1.87, 35.66], [-4.44, -3.99, 33.65], [-6.71, -1.8, 33.21], [-11.8, -1.31, 31.23], [-4.83, -2.61, 30.82], [-9.83, -2.16, 28.8], [-6.12, -4.23, 28.35], [-4.81, -2.24, 25.94], [-10.46, -0.88, 26.25], [-3.24, -2.28, 36.02], [-8.58, -1.0, 35.66], [-7.52, 1.24, 33.65], [-3.63, -0.93, 33.21], [-8.72, -0.44, 31.23], [-7.9, 2.61, 30.82], [-6.81, -1.26, 28.73], [-9.19, 1.0, 28.42], [-1.76, -1.23, 26.28], [-7.48, 0.15, 26.17], [-6.32, 2.94, 36.02], [-5.51, -0.13, 35.66], [-4.44, 2.11, 33.65], [-0.55, -0.06, 33.21], [-5.65, 0.43, 31.23], [-14.05, -5.22, 30.82], [-3.78, -0.37, 28.63], [-6.04, 1.83, 28.42], [-14.08, -4.64, 26.42], [-4.56, 1.37, 25.74], [-12.47, -4.89, 36.02], [-2.43, 0.74, 35.66], [-10.59, -5.73, 33.65], [-12.86, -3.54, 33.21], [-2.57, 1.3, 31.23], [-10.98, -4.35, 30.82], [-9.9, -8.22, 28.75], [-12.14, -6.05, 28.4], [-10.83, -3.97, 26.27], [-10.56, -6.95, 25.79], [-9.39, -4.02, 36.02], [-8.58, -7.09, 35.66], [-7.52, -4.86, 33.65], [-9.78, -2.67, 33.21], [-8.72, -6.54, 31.23], [-7.9, -3.48, 30.82], [-12.9, -2.97, 28.79], [-9.04, -5.24, 28.37], [-7.87, -2.79, 25.87], [-7.15, -6.33, 25.91]], "largest_force_eV_per_A": 0.061}, "notes_on_the_results": {"warnings": ["Alone, the slab of SiC has states deep in its gap, as a face that isn't fully reconstructed does. Its bare levels, the dipole and the work may therefore be far from a real surface's, and so may the line-up where the crystals hardly bond."]}, "run_times": ["structure search with the learned potential PET-MAD and D3 (218 atoms): 794 s on 16 vCPUs (AMD EPYC).", "r²SCAN+rVV10 potentials and edges of a bulk crystal in our DFT code (2 atoms): 6 s on 16 vCPUs (Intel Xeon).", "HSE06 band edges of a bulk crystal in our DFT code (2 atoms): 8 s on 16 vCPUs (Intel Xeon).", "r²SCAN+rVV10 relaxation of a slab in our DFT code, 3 runs (50 to 218 atoms): 59 to 801 s each on 16 vCPUs (Intel Xeon).", "r²SCAN+rVV10 single point of a slab in our DFT code, 3 runs (50 to 218 atoms): 20 to 398 s each on 16 vCPUs (AMD EPYC)."]}